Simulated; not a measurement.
{"series": "Adsorption of EtOH on layered materials", "what_changes": "the material", "about": "These values are gathered from the members' own records, and the series may have further members that aren't given here. A pair of members is compared in the methods that have both. The methods disagree on it if two put it in opposite orders, each by more than any stated margin, and it's otherwise too close to tell if one is within that margin. Signs are counted likewise. A percentage is null where the mean size is within the margin. Agreement between methods doesn't show that they're right.", "quantities": [{"quantity": "adsorption energy, in eV", "methods_and_checks": ["Plane-wave PAW DFT, with one adsorbate in a periodic slab's cell. A learned potential proposed the poses, r²SCAN+rVV10 relaxed the best, and the other functionals took its lowest structure, which they relaxed again on metals and left as it was elsewhere, so another form may be lower in them. Each value is for the lowest structure found in which the adsorbate stays whole, counted from the clean slab and the free adsorbate, and is negative for binding. A member that reacted in every start, or in effect in its lowest structure, is missing. Reactions weren't searched for and no barrier was calculated, so a member with no remark on a lower product may be only metastable too. Members can also differ in their cell, as each one's coverage shows, and unlike surfaces in their slab's thickness and in how fully they're ended."], "members": [{"member": "a free sheet of graphene", "note": "0.8 per nm²; no bond to the surface", "r²SCAN+rVV10": -0.29, "rev-vdW-DF2": -0.26, "RPBE-D3": -0.3}, {"member": "graphite(0001)", "note": "0.8 per nm²; no bond to the surface", "r²SCAN+rVV10": -0.32, "rev-vdW-DF2": -0.28, "RPBE-D3": -0.32}, {"member": "a free monolayer of h-BN", "note": "0.7 per nm²; hydrogen-bonded; its class is unchecked against measurements", "r²SCAN+rVV10": -0.28, "rev-vdW-DF2": -0.26, "RPBE-D3": -0.29, "HSE06-D3": -0.27, "ωB97M-V": -0.3}, {"member": "a free monolayer of MoS₂", "note": "0.7 per nm²; no bond to the surface; its class is unchecked against measurements", "r²SCAN+rVV10": -0.29, "rev-vdW-DF2": -0.28, "RPBE-D3": -0.3, "HSE06-D3": -0.35, "ωB97M-V": -0.33}, {"member": "a free monolayer of MoSe₂", "note": "0.7 per nm²; no bond to the surface; its class is unchecked against measurements", "r²SCAN+rVV10": -0.29, "rev-vdW-DF2": -0.26, "RPBE-D3": -0.3, "HSE06-D3": -0.36, "ωB97M-V": -0.33}, {"member": "a free monolayer of WS₂", "note": "0.7 per nm²; no bond to the surface; its class is unchecked against measurements", "r²SCAN+rVV10": -0.29, "rev-vdW-DF2": -0.27, "RPBE-D3": -0.3, "HSE06-D3": -0.37, "ωB97M-V": -0.33}, {"member": "a free monolayer of WSe₂", "note": "0.7 per nm²; no bond to the surface; its class is unchecked against measurements", "r²SCAN+rVV10": -0.29, "rev-vdW-DF2": -0.26, "RPBE-D3": -0.31, "HSE06-D3": -0.38, "ωB97M-V": -0.33}], "agreement": {"margin": 0.05, "all methods": {"on_each_member's_sign": {"agree": 7, "disagree": 0}, "on_each_pair's_order": {"agree": 0, "disagree": 0, "too_close_to_tell": 21}}, "rev-vdW-DF2 against r²SCAN+rVV10": {"on_each_member's_sign": {"agree": 7, "disagree": 0}, "on_each_pair's_order": {"agree": 0, "disagree": 0, "too_close_to_tell": 21}, "mean_difference": 0.0257, "mean_absolute_difference_as_percent_of_the_mean_size": 8.8, "mean_absolute_difference_in_changes_between_members_as_percent_of_their_mean_size": null}, "RPBE-D3 against r²SCAN+rVV10": {"on_each_member's_sign": {"agree": 7, "disagree": 0}, "on_each_pair's_order": {"agree": 0, "disagree": 0, "too_close_to_tell": 21}, "mean_difference": -0.01, "mean_absolute_difference_as_percent_of_the_mean_size": 3.4, "mean_absolute_difference_in_changes_between_members_as_percent_of_their_mean_size": null}, "HSE06-D3 against r²SCAN+rVV10": {"on_each_member's_sign": {"agree": 5, "disagree": 0}, "on_each_pair's_order": {"agree": 0, "disagree": 0, "too_close_to_tell": 10}, "mean_difference": -0.058, "mean_absolute_difference_as_percent_of_the_mean_size": 21.5, "mean_absolute_difference_in_changes_between_members_as_percent_of_their_mean_size": null}, "ωB97M-V against r²SCAN+rVV10": {"on_each_member's_sign": {"agree": 5, "disagree": 0}, "on_each_pair's_order": {"agree": 0, "disagree": 0, "too_close_to_tell": 10}, "mean_difference": -0.036, "mean_absolute_difference_as_percent_of_the_mean_size": 12.5, "mean_absolute_difference_in_changes_between_members_as_percent_of_their_mean_size": null}}}]}